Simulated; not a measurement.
{"formula": "MgVNi6", "space_group": "P4/mmm", "property": "orbital make-up of the electronic states", "method": {"name": "r²SCAN, with Löwdin's projections of the states", "program": "our DFT code", "known_error": "In our tests on 61 crystals, our DFT code and VASP agreed within 0.05 eV on a centre and 1 point on a share nine times in ten, but another choice of orbitals often changes a share by 10 to 60% of itself, and typically moves a centre by 0.1 eV, or by 0.3 for an early metal's d and 0.7 for a metal's p."}, "notes": ["Our DFT code projects the states on free atoms' orbitals, made orthogonal by Löwdin's method, and our own script averages over energy, so counts and shares are approximate.", "A shell's centre is the mean energy of the middle 80% of its filled states, over all its element's atoms, and its marks are the means around their 10% and 90% points. Its count includes its share of the bonds, so a formally empty shell has one too.", "Energies are from the Fermi level, and states are counted down to −12 eV, or −17 for V 3d. A shell may have gaps between its marks, so its centre is a mean and needn't be a level. Weight in a distant band can pull a mark far out, and the centre too.", "Densities of states are of both spins, and are converged to about 5%, except beside narrow peaks and in dips. Those at the Fermi level are averaged over about 0.1 eV, so beside a steep edge they take in its tail.", "The rest of the states lies in shells that aren't named, such as most elements' outer s, or in no orbital, as between the atoms. Most metals' empty p shells aren't projected on, so their neighbours' counts and shares take in part of that weight."], "caution": "The crystal's structure or ground state is in some doubt; see the notes after the results.", "values": {"filled_shells": {"V 3d": {"electrons_per_atom": 4.0, "centre_eV": -2.77, "lower_mark_eV": -4.7, "upper_mark_eV": -0.8}, "Ni 3d": {"electrons_per_atom": 8.9, "centre_eV": -2.02, "lower_mark_eV": -3.8, "upper_mark_eV": -0.6}}, "states_at_the_fermi_level_per_eV_per_atom": 0.6, "mean_states_per_eV_per_atom_in_ranges_from_the_fermi_level": {"−1.5 to 0 eV": 1.77, "−0.3 to 0 eV": 0.77, "0 to 0.3 eV": 0.37, "0 to 1.5 eV": 0.83}, "shares_at_the_fermi_level_percent": {"Ni 3d": 88, "V 3d": 6, "the rest": 7}, "states_at_the_fermi_level_per_eV_per_atom_of_its_element": {"V 3d": 0.29, "Ni 3d": 0.7}}, "structure": {"cell": {"a": 3.564, "c": 7.063}, "sites": [["Mg", "1a", 0, 0, 0], ["V", "1b", 0, 0, 0.5], ["Ni", "1c", 0.5, 0.5, 0], ["Ni", "1d", 0.5, 0.5, 0.5], ["Ni", "4i", 0, 0.5, 0.262]], "relaxed_in": "r²SCAN", "starting_structure": "a guess, made by putting other elements into a known structure and scaling its cell"}, "ground_state": {"method": "r²SCAN", "program": "our DFT code", "energy_above_hull_meV_per_atom": 8, "magnetic_order": "ferrimagnetic"}, "notes_on_the_results": {"notes": ["Within 1.5 eV of the Fermi level the density of states, per eV and atom and averaged over about 0.1 eV, is highest (2.63) at −1.15 eV. Within 1.5 eV of the Fermi level it is lowest (0.16) at +0.35 eV.", "The remaining notes are on the crystal's structure and ground state.", "DFT often gives a metal weak moments that the real one lacks, so this one's may not be real."]}, "run_times": {"this_property": ["Our DFT code, r²SCAN single point with density of states (8 atoms, 500 k-points, 3,240-point k-mesh for the density of states, spin-polarised): 42 s on 16 vCPUs (Intel Xeon)."]}}